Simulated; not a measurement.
{"material": "P-4m2 Ga₂AsP(100) [zincblende (110)] on Pnma Ca₃AsN(100)", "family": "junctions of semiconductors and insulators", "design": {"substrate": "Ca3AsN", "film": "Ga2AsP", "fit": 1}, "method": "One abrupt interface between two stoichiometric slabs in vacuum, at 0 K, with the film strained to the substrate. Indices are on the axes of each space group's standard setting. Each crystal was relaxed beforehand in r²SCAN+rVV10 in VASP. The learned potential PET-MAD ranked its faces and endings, and with D3 chose the arrangement, and but for magnetic metals and some other magnets set the film's thinning and inner displacements and each slab's far face, which DFT holds as they are. r²SCAN+rVV10 in our DFT code (PAW, 480 eV, dipole correction) relaxed up to 6 Å on each side of the interface, and the same atoms of each slab alone, for up to three pairs of endings. The values are those of the pair with the highest work of separation less the cost of its two cuts, which is the potential's less what the bare slabs gain in DFT. Band edges are those of the unstrained bulk crystals in HSE06, plus any spin–orbit shift from r²SCAN in VASP, lined up by the atoms' potentials in each slab's middle, and followed to the interface along any field there.", "check_against_measurements": {"summary": "The valence offsets were compared with published measurements on 103 pairs, whatever face was measured, and the conduction offsets on 40, many of them derived from measured gaps. They were 0.91 and 0.93 eV off (root mean square). Half of the valence offsets were within 0.38 eV, but 19 missed by over 1 eV, and the worst by 3.9 eV. Sorted afterwards, those with a face that is said to be made neutral by a partly filled plane, or with a warning of a field, did no better than predicting no change, and those with a gap of over 6 eV were about 1.2 eV off. The work and the dipole are unchecked. About a fifth of the library was added after this comparison: most of its magnets, ordered alloys and semimetals, every crystal of over 24 atoms, and those with Pr, Nd or a noble gas.", "properties": {"valence offset": {"bar": "missed, with a mean error in a change of 0.92 eV, against a bar of 0.35 and 1.76 for predicting no change", "least_change_taken_as_resolved": "0.95 eV"}, "conduction offset": {"bar": "missed, with a mean error in a change of 0.70 eV, against a bar of 0.35 and 1.42 for predicting no change", "least_change_taken_as_resolved": "0.95 eV"}}}, "warnings": ["Under this face, Ga₂AsP's ordered cell has planes with unlike shares of As and P, where a random alloy's are alike. So its bare levels and the values belong to this ordering and ending, and needn't be the alloy's.", "Ga₂AsP is a small ordered cell, which stands for a crystal whose mixed atoms are usually disordered. Its gap and band edges may differ from a random one's by a few tenths of an eV.", "Nothing tests how far the two crystals would react in time, or whether this interface could be grown. Other faces, endings or oxygen contents can give very different values."], "caution": "Some of these results are doubtful; see the notes after them.", "substrate": {"formula": "Ca3AsN", "space_group": "Pnma", "lattice_lengths_A": [6.69, 9.496, 6.699], "face": "(100)", "cells_in_the_ending": 1, "outer_planes_before_relaxing": "Ca, Ca at 0.4 Å, Ca₂As₂N₂ at 1.9 Å (the cut goes through a plane of Ca₂, and leaves it partly filled, with Ca)", "on_the_relaxed_bare_face": "each element's outermost atom lies at a depth of 0.0 Å for Ca, 1.1 Å for N and 1.4 Å for As", "hse06_gap_eV": 1.63, "r2scan_rvv10_gap_without_spin_orbit_coupling_eV": 1.2, "spin_orbit_coupling_included": true, "bare_ionisation_energy_eV": 2.24, "bare_electron_affinity_eV": 0.61}, "film": {"formula": "Ga2AsP", "space_group": "P-4m2", "lattice_lengths_A": [3.912, 3.912, 5.561], "face": "(100)", "cells_in_the_ending": 1, "outer_planes_before_relaxing": "GaP, GaAs at 2.0 Å", "on_the_relaxed_bare_face": "each element's outermost atom lies at a depth of 0.0 Å for P, 0.6 Å for Ga and 2.1 Å for As", "note": "The lattice lengths are the unstrained crystal's, and the bare levels the strained film's.", "hse06_gap_eV": 1.76, "r2scan_rvv10_gap_without_spin_orbit_coupling_eV": 1.45, "spin_orbit_coupling_included": true, "bare_ionisation_energy_eV": 5.36, "bare_electron_affinity_eV": 3.6}, "fit": "3 cells of Ga₂AsP(100) on 1 of Ca₃AsN(100), with [011] along [001], in 63.6 Å² and 142 atoms; the film is strained by −1.0% and −1.6% in the plane and +0.9% along its normal", "values": {"valence_offset_eV": 0.28, "conduction_offset_eV": 0.41, "work_of_separation_J_per_m2": 1.45, "shortest_distance_across_A": 1.85, "interface_dipole_eV": 3.4, "alignment": "staggered (type II), with the lower conduction edge in Ca₃AsN and the higher valence edge in Ga₂AsP"}, "standard_errors": {}, "definitions": {"valence_offset_eV": "The film's valence edge less the substrate's.", "conduction_offset_eV": "The film's conduction edge less the substrate's.", "work_of_separation_J_per_m2": "The energy to part the interface into two relaxed slabs, with the film still strained.", "shortest_distance_across_A": "The shortest distance between an atom of the substrate and one of the film.", "interface_dipole_eV": "How far joining raises the film's levels against the substrate's, from where a common vacuum level puts them."}, "search": ["the learned potential PET-MAD, with D3's dispersion, relaxed 96 placings of 4 pairs of endings, and has a work of separation of 1.49 J/m² for this one", "Ca₃AsN ends, before relaxing and in one cell of its face, in Ca, Ca at 0.4 Å, Ca₂As₂N₂ at 1.9 Å (the cut goes through a plane of Ca₂, and leaves it partly filled, with Ca)", "Ga₂AsP ends, before relaxing and in one cell of its face, in GaP, GaAs at 2.0 Å", "Ga₂AsP's indices are on its ordered cell's axes, and its (100) is the (110) face of its parent zincblende"], "other_endings": ["in the same DFT with Ca₃AsN ending in Ca₂, Ca₂As₂N₂ at 1.5 Å, Ca₂ at 2.9 Å, which ranks 0.62 J/m² behind: valence offset −1.07 eV, conduction offset −0.94 eV, dipole +2.06 eV and work of separation 0.76 J/m², with a bare ionisation energy of 2.23 eV for Ca₃AsN and Ga–As nearest across (its joined cell's furthest atom, of Ga, moved 0.67 Å)", "in the same DFT with Ca₃AsN ending in Ca₂, Ca₂As₂N₂ at 1.5 Å, Ca₂ at 2.9 Å and Ga₂AsP ending in GaAs, GaP at 2.0 Å, which ranks 0.88 J/m² behind: valence offset −1.34 eV, conduction offset −1.21 eV, dipole +1.77 eV and work of separation 0.50 J/m², with a bare ionisation energy of 2.23 eV for Ca₃AsN, a bare ionisation energy of 5.33 eV for Ga₂AsP and As–Ca nearest across (its joined cell's furthest atom, of Ga, moved 0.66 Å; less sure, for charge in r²SCAN's own bands)"], "bonding": "shortest distance across 1.85 Å (Ga–N, the film's atom first); contacts within 1.17 times their covalent radii and 0.7 Å of both atoms' shortest: Ga–N 1.6 per nm² at 1.85 Å, Ga–As 3.1 per nm² at 2.32–2.57 Å, P–Ca 11.0 per nm² at 2.83–3.22 Å, As–Ca 3.1 per nm² at 2.87–3.09 Å, Ga–Ca 4.7 per nm² at 3.01–3.17 Å", "structure": {"cell_A": [[6.699, 0.0, 0.0], [0.0, 9.496, 0.0], [0.0, 0.0, 60.48]], "symbols": "Ca Ca As Ca N N Ca As Ca Ca Ca Ca As Ca N N Ca As Ca Ca Ca Ca As Ca N N Ca As Ca Ca Ca Ca As Ca N N Ca As Ca Ca Ca Ca As Ca N N Ca As Ca Ca Ca Ca As Ca N N Ca As Ca Ca Ca Ca As Ca N N Ca As Ca Ca Ga As Ga P Ga As Ga P Ga As Ga P Ga As Ga P Ga As Ga P Ga As Ga P Ga As Ga P Ga As Ga P Ga As Ga P Ga As Ga P Ga As Ga P Ga As Ga P Ga As Ga P Ga As Ga P Ga As Ga P Ga As Ga P Ga As Ga P Ga As Ga P", "substrate_atoms": 70, "positions_from_the_learned_potential_A": [[5.58, 0.0, 7.34], [1.18, 4.77, 7.42], [0.07, 2.32, 8.74], [3.47, 7.12, 8.55], [3.09, 4.74, 8.55], [3.67, 9.48, 8.48], [3.21, 2.33, 8.52], [0.0, 7.12, 8.77], [5.18, 4.61, 9.94], [4.99, 0.15, 10.35], [1.87, 4.86, 10.53], [1.65, 9.38, 10.14], [3.35, 2.38, 11.84], [6.5, 7.11, 11.88], [6.66, 4.75, 11.93], [0.01, 9.49, 11.94], [0.23, 2.37, 11.92], [3.33, 7.18, 11.96], [4.82, 4.58, 13.37], [4.82, 0.17, 13.37], [1.48, 4.92, 13.77], [1.48, 9.33, 13.77], [6.69, 2.37, 15.16], [3.58, 7.12, 15.21], [3.35, 4.75, 15.24], [3.35, 0.0, 15.24], [3.12, 2.37, 15.27], [0.01, 7.12, 15.33], [5.22, 4.58, 16.72], [5.22, 0.17, 16.72], [1.87, 4.92, 17.11], [1.87, 9.33, 17.11], [3.36, 2.37, 18.5], [6.47, 7.12, 18.56], [0.0, 4.75, 18.59], [0.0, 0.0, 18.59], [0.23, 2.37, 18.62], [3.34, 7.12, 18.67], [4.82, 4.58, 20.06], [4.82, 0.17, 20.06], [1.48, 4.92, 20.46], [1.48, 9.33, 20.46], [6.69, 2.37, 21.85], [3.58, 7.12, 21.9], [3.35, 4.75, 21.93], [3.35, 0.0, 21.93], [3.12, 2.37, 21.96], [0.01, 7.12, 22.02], [5.22, 4.58, 23.41], [5.22, 0.17, 23.41], [1.87, 4.92, 23.8], [1.87, 9.33, 23.8], [3.34, 2.41, 25.03], [6.51, 7.12, 25.31], [0.04, 4.73, 25.28], [6.66, 0.0, 25.28], [0.24, 2.36, 25.08], [3.39, 7.1, 25.35], [4.84, 4.48, 26.71], [4.68, 0.33, 26.71], [1.58, 4.63, 27.16], [1.34, 0.02, 27.25], [6.42, 2.45, 28.01], [3.77, 7.23, 28.4], [3.58, 4.64, 28.65], [3.16, 9.49, 28.61], [3.76, 1.97, 29.53], [0.23, 6.95, 28.71], [5.68, 4.69, 30.18], [2.01, 8.79, 30.52], [2.47, 7.63, 52.4], [0.39, 6.73, 53.14], [6.1, 7.43, 50.99], [3.88, 6.62, 50.84], [2.8, 7.39, 48.88], [0.51, 6.64, 48.94], [6.1, 7.42, 46.94], [3.89, 6.62, 46.94], [2.83, 7.39, 44.96], [0.55, 6.63, 44.96], [6.1, 7.42, 42.99], [3.89, 6.62, 42.99], [2.83, 7.39, 41.02], [0.55, 6.63, 41.02], [6.1, 7.42, 39.04], [3.89, 6.62, 39.04], [2.83, 7.39, 37.07], [0.55, 6.63, 37.07], [6.1, 7.44, 35.06], [3.91, 6.59, 35.16], [2.82, 7.5, 33.33], [0.52, 6.64, 33.02], [5.95, 7.56, 31.01], [3.75, 6.7, 31.29], [0.24, 4.46, 52.4], [4.85, 3.56, 53.14], [3.86, 4.26, 50.99], [1.65, 3.46, 50.84], [0.57, 4.23, 48.88], [4.98, 3.47, 48.94], [3.86, 4.26, 46.94], [1.65, 3.45, 46.94], [0.6, 4.23, 44.96], [5.01, 3.46, 44.96], [3.86, 4.26, 42.99], [1.65, 3.45, 42.99], [0.6, 4.23, 41.02], [5.01, 3.46, 41.02], [3.86, 4.26, 39.04], [1.65, 3.45, 39.04], [0.6, 4.23, 37.07], [5.01, 3.46, 37.07], [3.91, 4.24, 35.01], [1.69, 3.46, 35.16], [0.48, 4.17, 33.3], [4.91, 3.49, 32.91], [2.58, 5.02, 30.15], [1.65, 3.35, 31.37], [4.7, 1.3, 52.4], [2.62, 0.4, 53.14], [1.63, 1.1, 50.99], [6.12, 0.29, 50.84], [5.03, 1.06, 48.88], [2.74, 0.31, 48.94], [1.63, 1.09, 46.94], [6.12, 0.29, 46.94], [5.06, 1.06, 44.96], [2.78, 0.3, 44.96], [1.63, 1.09, 42.99], [6.12, 0.29, 42.99], [5.06, 1.06, 41.02], [2.78, 0.3, 41.02], [1.63, 1.09, 39.04], [6.12, 0.29, 39.04], [5.06, 1.06, 37.07], [2.78, 0.3, 37.07], [1.65, 1.11, 35.09], [6.16, 0.29, 35.16], [5.03, 1.11, 33.31], [2.73, 0.4, 33.07], [0.35, 1.92, 30.18], [5.77, 0.37, 31.2]], "relaxed_positions_A": [[5.58, 0.0, 7.34], [1.18, 4.77, 7.42], [0.07, 2.32, 8.74], [3.47, 7.12, 8.55], [3.09, 4.74, 8.55], [3.67, 9.48, 8.48], [3.21, 2.33, 8.52], [0.0, 7.12, 8.77], [5.18, 4.61, 9.94], [4.99, 0.15, 10.35], [1.87, 4.86, 10.53], [1.65, 9.38, 10.14], [3.35, 2.38, 11.84], [6.5, 7.11, 11.88], [6.66, 4.75, 11.93], [0.01, 9.49, 11.94], [0.23, 2.37, 11.92], [3.33, 7.18, 11.96], [4.82, 4.58, 13.37], [4.82, 0.17, 13.37], [1.48, 4.92, 13.77], [1.48, 9.33, 13.77], [6.69, 2.37, 15.16], [3.58, 7.12, 15.21], [3.35, 4.75, 15.24], [3.35, 0.0, 15.24], [3.12, 2.37, 15.27], [0.01, 7.12, 15.33], [5.22, 4.58, 16.72], [5.22, 0.17, 16.72], [1.87, 4.92, 17.11], [1.87, 9.33, 17.11], [3.36, 2.37, 18.5], [6.47, 7.12, 18.56], [0.0, 4.75, 18.59], [0.0, 0.0, 18.59], [0.23, 2.37, 18.62], [3.34, 7.12, 18.67], [4.82, 4.58, 20.06], [4.82, 0.17, 20.06], [1.48, 4.92, 20.46], [1.48, 9.33, 20.46], [6.69, 2.37, 21.85], [3.58, 7.12, 21.9], [3.35, 4.75, 21.93], [3.35, 0.0, 21.93], [3.12, 2.37, 21.96], [0.01, 7.12, 22.02], [5.22, 4.58, 23.41], [5.22, 0.17, 23.41], [1.87, 4.92, 23.8], [1.87, 9.33, 23.8], [3.33, 2.41, 25.04], [6.51, 7.12, 25.3], [0.04, 4.73, 25.29], [6.66, 0.0, 25.29], [0.25, 2.36, 25.08], [3.38, 7.1, 25.37], [4.85, 4.47, 26.71], [4.69, 0.34, 26.72], [1.59, 4.64, 27.15], [1.35, 0.02, 27.26], [6.43, 2.45, 28.03], [3.77, 7.22, 28.41], [3.59, 4.63, 28.65], [3.16, 9.48, 28.63], [3.76, 1.96, 29.56], [0.22, 6.95, 28.7], [5.68, 4.69, 30.2], [2.02, 8.75, 30.55], [2.47, 7.64, 52.43], [0.38, 6.74, 53.18], [6.09, 7.44, 51.03], [3.88, 6.64, 50.88], [2.8, 7.4, 48.91], [0.5, 6.65, 48.98], [6.09, 7.44, 46.97], [3.88, 6.63, 46.97], [2.82, 7.4, 45.0], [0.54, 6.64, 45.0], [6.09, 7.44, 43.03], [3.88, 6.63, 43.03], [2.82, 7.4, 41.05], [0.54, 6.64, 41.05], [6.09, 7.44, 39.08], [3.88, 6.63, 39.08], [2.82, 7.4, 37.11], [0.54, 6.64, 37.11], [6.1, 7.45, 35.09], [3.9, 6.6, 35.19], [2.82, 7.51, 33.36], [0.51, 6.66, 33.02], [5.92, 7.58, 30.99], [3.76, 6.66, 31.34], [0.23, 4.48, 52.43], [4.85, 3.58, 53.18], [3.86, 4.28, 51.03], [1.64, 3.47, 50.88], [0.56, 4.24, 48.91], [4.97, 3.49, 48.98], [3.86, 4.27, 46.97], [1.65, 3.47, 46.97], [0.59, 4.24, 45.0], [5.01, 3.48, 45.0], [3.86, 4.27, 43.03], [1.65, 3.47, 43.03], [0.59, 4.24, 41.05], [5.01, 3.48, 41.05], [3.86, 4.27, 39.08], [1.65, 3.47, 39.08], [0.59, 4.24, 37.11], [5.01, 3.48, 37.11], [3.9, 4.24, 35.04], [1.67, 3.48, 35.18], [0.48, 4.2, 33.31], [4.9, 3.49, 32.94], [2.58, 5.03, 30.15], [1.61, 3.39, 31.37], [4.7, 1.31, 52.43], [2.62, 0.41, 53.18], [1.62, 1.11, 51.03], [6.11, 0.31, 50.88], [5.03, 1.07, 48.91], [2.74, 0.32, 48.98], [1.62, 1.11, 46.97], [6.12, 0.3, 46.97], [5.06, 1.07, 45.0], [2.77, 0.31, 45.0], [1.62, 1.11, 43.03], [6.12, 0.3, 43.03], [5.06, 1.07, 41.05], [2.77, 0.31, 41.05], [1.62, 1.11, 39.08], [6.12, 0.3, 39.08], [5.06, 1.07, 37.11], [2.77, 0.31, 37.11], [1.66, 1.12, 35.11], [6.16, 0.29, 35.2], [5.05, 1.12, 33.34], [2.74, 0.42, 33.08], [0.4, 1.88, 30.18], [5.78, 0.38, 31.23]], "largest_force_eV_per_A": 0.027}, "notes_on_the_results": {"warnings": ["Ca₃AsN's bare levels, and so the dipole, are those of its partly filled plane, and may be far from a real surface's. So may the line-up, where the crystals hardly bond.", "The joined cell has rearranged, moving an atom of Ga in Ga₂AsP by 1.8 Å, and another search could end elsewhere."]}, "run_times": ["structure search with the learned potential PET-MAD and D3 (142 atoms): 537 s on 16 vCPUs (AMD EPYC).", "r²SCAN+rVV10 potentials and edges of a bulk crystal in our DFT code, 2 runs (4 to 20 atoms): 7 s each on 16 vCPUs (AMD EPYC, Intel Xeon).", "HSE06 band edges of a bulk crystal in our DFT code (20 atoms): 8 s on 60 vCPUs (AMD EPYC).", "HSE06 band edges of a bulk crystal in our DFT code (4 atoms): 6 s on 16 vCPUs (AMD EPYC).", "r²SCAN+rVV10 relaxation of a slab in our DFT code, 7 runs (70 to 142 atoms): 62 to 1,619 s each on 16 vCPUs (Intel Xeon).", "r²SCAN+rVV10 single point of a slab in our DFT code, 7 runs (70 to 142 atoms): 53 to 328 s each on 16 vCPUs (Intel Xeon)."]}